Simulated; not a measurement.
{"series": "Diffusion of H as an interstitial, at charge +1, along grain boundaries of HfO2 (monoclinic)", "what_changes": "the boundary", "about": "These values are gathered from the members' own records, and the series may have further members that aren't given here. A pair of members is compared in the methods that have both. The methods disagree on it if two put it in opposite orders, each by more than any stated margin, and it's otherwise too close to tell if one is within that margin. Signs are counted likewise. A percentage is null where the mean size is within the margin. Agreement between methods doesn't show that they're right.", "quantities": [{"quantity": "migration barrier in the easiest direction, in eV", "methods_and_checks": ["r²SCAN forms and saddles in the DFT code, from a learned potential's search, with the other methods as single points on those structures, scaled to their own lattices. They're at 0 K, with one defect in a small periodic cell. Each migration barrier counts from the lowest state in its own cell, so a boundary that binds the mover can have a higher one than the crystal and still carry more. A migration barrier leaves out the cost of forming the defect. A charged cell has no correction for its images. No antisites were sought. DD-PBE0 is a dielectric-dependent hybrid, whose share of exact exchange, 0.22, is one over r²SCAN's electronic permittivity of the host. This sort missed its lab check, of migration barriers in oxides. The mean error of r²SCAN was 2.69 eV for 6 measured activation energies, none in HfO₂ (75% of their size, with all of ours too low). Differences between movers in one oxide were off by 2.33 eV, or 166% of their measured size. A measured one can include the cost of forming the defect, which a migration barrier doesn't."], "members": [{"member": "(100) twin boundary", "r²SCAN": 0.53, "HSE06": 0.53, "DD-PBE0": 0.53, "PBEsol": 0.5}, {"member": "(001) twin boundary", "r²SCAN": 0.47, "HSE06": 0.5, "DD-PBE0": 0.5, "PBEsol": 0.44}, {"member": "(110) twin boundary", "r²SCAN": 0.67, "HSE06": 0.68, "DD-PBE0": 0.67, "PBEsol": 0.55}, {"member": "(101) twin boundary", "note": "For H as an interstitial, at the boundary: its lowest form also has Hf of the clean cell over 0.7 Å from any site, as when the guest pushes an atom aside or takes its place.", "r²SCAN": 0.66, "HSE06": 0.71, "DD-PBE0": 0.7, "PBEsol": 0.51}, {"member": "(011) twin boundary", "note": "For H as an interstitial, at the boundary: the two grains differ in potential, which draws its charge to one side, and which a real boundary's space charge would partly screen.", "r²SCAN": 0.95, "HSE06": 0.96, "DD-PBE0": 0.96, "PBEsol": 0.88}, {"member": "(-101) twin boundary", "r²SCAN": 1.07, "HSE06": 1.09, "DD-PBE0": 1.08, "PBEsol": 0.96}, {"member": "(-111) twin boundary", "r²SCAN": 1.28, "HSE06": 1.28, "DD-PBE0": 1.28, "PBEsol": 1.17}, {"member": "(111) twin boundary", "note": "For H as an interstitial, at the boundary: the two grains differ in potential, which draws its charge to one side, and which a real boundary's space charge would partly screen.", "r²SCAN": 1.18, "HSE06": 1.2, "DD-PBE0": 1.19, "PBEsol": 1.17}, {"member": "(120) twin boundary", "note": "For H as an interstitial, at the boundary: its lowest form also has Hf of the clean cell over 0.7 Å from any site, as when the guest pushes an atom aside or takes its place. The relaxed hops of its routes don't pass that form, so its barriers assume equilibrium between the forms, and leaving it may take more.", "r²SCAN": 1.15, "HSE06": 1.2, "DD-PBE0": 1.19, "PBEsol": 1.02}], "agreement": {"margin": 0.05, "all methods": {"on_each_member's_sign": {"agree": 9, "disagree": 0}, "on_each_pair's_order": {"agree": 30, "disagree": 0, "too_close_to_tell": 6}}, "HSE06 against r²SCAN": {"on_each_member's_sign": {"agree": 9, "disagree": 0}, "on_each_pair's_order": {"agree": 33, "disagree": 0, "too_close_to_tell": 3}, "mean_difference": 0.0211, "mean_absolute_difference_as_percent_of_the_mean_size": 2.4, "mean_absolute_difference_in_changes_between_members_as_percent_of_their_mean_size": 6.1}, "DD-PBE0 against r²SCAN": {"on_each_member's_sign": {"agree": 9, "disagree": 0}, "on_each_pair's_order": {"agree": 33, "disagree": 0, "too_close_to_tell": 3}, "mean_difference": 0.0156, "mean_absolute_difference_as_percent_of_the_mean_size": 1.8, "mean_absolute_difference_in_changes_between_members_as_percent_of_their_mean_size": 5.2}, "PBEsol against r²SCAN": {"on_each_member's_sign": {"agree": 9, "disagree": 0}, "on_each_pair's_order": {"agree": 31, "disagree": 0, "too_close_to_tell": 5}, "mean_difference": -0.0844, "mean_absolute_difference_as_percent_of_the_mean_size": 9.5, "mean_absolute_difference_in_changes_between_members_as_percent_of_their_mean_size": 16.4}}}, {"quantity": "migration barrier in the easiest direction less the perfect crystal's, in eV", "methods_and_checks": ["r²SCAN forms and saddles in the DFT code, from a learned potential's search, with the other methods as single points on those structures, scaled to their own lattices. They're at 0 K, with one defect in a small periodic cell. Each migration barrier counts from the lowest state in its own cell, so a boundary that binds the mover can have a higher one than the crystal and still carry more. A migration barrier leaves out the cost of forming the defect. A charged cell has no correction for its images. No antisites were sought. DD-PBE0 is a dielectric-dependent hybrid, whose share of exact exchange, 0.22, is one over r²SCAN's electronic permittivity of the host. This sort missed its lab check, of migration barriers in oxides. The mean error of r²SCAN was 2.69 eV for 6 measured activation energies, none in HfO₂ (75% of their size, with all of ours too low). Differences between movers in one oxide were off by 2.33 eV, or 166% of their measured size. A measured one can include the cost of forming the defect, which a migration barrier doesn't."], "members": [{"member": "(100) twin boundary", "r²SCAN": 0.0, "HSE06": 0.0, "DD-PBE0": 0.0, "PBEsol": 0.0}, {"member": "(001) twin boundary", "r²SCAN": -0.06, "HSE06": -0.03, "DD-PBE0": -0.03, "PBEsol": -0.07}, {"member": "(110) twin boundary", "r²SCAN": 0.14, "HSE06": 0.15, "DD-PBE0": 0.14, "PBEsol": 0.04}, {"member": "(101) twin boundary", "note": "For H as an interstitial, at the boundary: its lowest form also has Hf of the clean cell over 0.7 Å from any site, as when the guest pushes an atom aside or takes its place.", "r²SCAN": 0.13, "HSE06": 0.18, "DD-PBE0": 0.17, "PBEsol": 0.01}, {"member": "(011) twin boundary", "note": "For H as an interstitial, at the boundary: the two grains differ in potential, which draws its charge to one side, and which a real boundary's space charge would partly screen.", "r²SCAN": 0.42, "HSE06": 0.43, "DD-PBE0": 0.43, "PBEsol": 0.38}, {"member": "(-101) twin boundary", "r²SCAN": 0.54, "HSE06": 0.56, "DD-PBE0": 0.55, "PBEsol": 0.45}, {"member": "(-111) twin boundary", "r²SCAN": 0.75, "HSE06": 0.75, "DD-PBE0": 0.75, "PBEsol": 0.66}, {"member": "(111) twin boundary", "note": "For H as an interstitial, at the boundary: the two grains differ in potential, which draws its charge to one side, and which a real boundary's space charge would partly screen.", "r²SCAN": 0.65, "HSE06": 0.67, "DD-PBE0": 0.66, "PBEsol": 0.66}, {"member": "(120) twin boundary", "note": "For H as an interstitial, at the boundary: its lowest form also has Hf of the clean cell over 0.7 Å from any site, as when the guest pushes an atom aside or takes its place. The relaxed hops of its routes don't pass that form, so its barriers assume equilibrium between the forms, and leaving it may take more.", "r²SCAN": 0.62, "HSE06": 0.67, "DD-PBE0": 0.67, "PBEsol": 0.52}], "agreement": {"margin": 0.05, "all methods": {"on_each_member's_sign": {"agree": 5, "disagree": 0, "too_close_to_tell": 4}, "on_each_pair's_order": {"agree": 30, "disagree": 0, "too_close_to_tell": 6}}, "HSE06 against r²SCAN": {"on_each_member's_sign": {"agree": 7, "disagree": 0, "too_close_to_tell": 2}, "on_each_pair's_order": {"agree": 33, "disagree": 0, "too_close_to_tell": 3}, "mean_difference": 0.0211, "mean_absolute_difference_as_percent_of_the_mean_size": 5.7, "mean_absolute_difference_in_changes_between_members_as_percent_of_their_mean_size": 6.1}, "DD-PBE0 against r²SCAN": {"on_each_member's_sign": {"agree": 7, "disagree": 0, "too_close_to_tell": 2}, "on_each_pair's_order": {"agree": 33, "disagree": 0, "too_close_to_tell": 3}, "mean_difference": 0.0167, "mean_absolute_difference_as_percent_of_the_mean_size": 4.5, "mean_absolute_difference_in_changes_between_members_as_percent_of_their_mean_size": 5.8}, "PBEsol against r²SCAN": {"on_each_member's_sign": {"agree": 6, "disagree": 0, "too_close_to_tell": 3}, "on_each_pair's_order": {"agree": 31, "disagree": 0, "too_close_to_tell": 5}, "mean_difference": -0.06, "mean_absolute_difference_as_percent_of_the_mean_size": 16.9, "mean_absolute_difference_in_changes_between_members_as_percent_of_their_mean_size": 16.0}}}]}